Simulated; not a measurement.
{"formula": "FrTe3Se", "space_group": "P-1", "property": "relaxed structure and formation energy", "method": {"name": "r²SCAN+rVV10", "program": "dft", "known_error": "On compounds with a large volume per atom in our tests, it missed measured formation enthalpies by 0.06 eV per atom and volumes by 1.7% on average."}, "notes": ["The values with spin–orbit coupling rest on a further run, with no atom moved. All the others leave it out.", "The hull is built from a list of measured and predicted phases of these elements, in the same method. Most of those were relaxed by a learned potential and then loosely by DFT, which in a few left the potential's cell as it was.", "A label such as Te1 counts that element's sites, in the structure's order.", "Our list of phases has no other structure of this formula, so none was compared.", "Nearly all the compounds of Fr from which the hull is built are copies of like elements' compounds, so a missing competing phase is likelier than usual.", "Francium has no stable isotope, so this crystal is radioactive.", "Without spin–orbit coupling, a narrow gap in r²SCAN+rVV10 of a compound of Sb, Te, Hg or Tl can be too wide as well as too narrow."], "structure": {"cell": {"a": 6.78, "b": 7.873, "c": 8.254, "alpha": 86.77, "beta": 74.8, "gamma": 71.62}, "sites": [["Fr", "2i", 0.185, 0.2447, 0.2959], ["Te", "2i", 0.2242, 0.1002, 0.7975], ["Te", "2i", 0.2908, 0.5935, 0.9677], ["Te", "2i", 0.3959, 0.3713, 0.6667], ["Se", "2i", 0.1438, 0.7911, 0.2797]], "relaxed_in": "r²SCAN+rVV10", "before_relaxation": {"source": "a guess, made by putting other elements into another crystal's structure, with its cell estimated from like compounds, by learned potentials and a fit to DFT's volumes", "space_group": "P-1", "cell": {"a": 6.807, "b": 8.025, "c": 8.339, "alpha": 85.71, "beta": 72.73, "gamma": 79.55}, "sites": [["Fr", "2i", 0.1476, 0.2493, 0.304], ["Te", "2i", 0.1625, 0.1093, 0.8127], ["Te", "2i", 0.3105, 0.5921, 0.9594], ["Te", "2i", 0.3789, 0.3775, 0.6613], ["Se", "2i", 0.1911, 0.7857, 0.2598]]}}, "values": {"formation_energy_eV_per_atom": -0.45, "energy_above_hull_meV_per_atom": 37, "band_gap_eV": 0.8, "gap_is_direct": true, "least_direct_gap_eV": 0.8, "density_g_per_cm3": 5.64, "volume_Å3_per_atom": 40.34, "magnetic_order": "none", "formation_energy_with_spin_orbit_eV_per_atom": -0.45, "band_gap_with_spin_orbit_eV": 0.75, "least_direct_gap_with_spin_orbit_eV": 0.75, "dimensions_of_bonding": 3, "is_polar": false, "nearest_neighbours_Å": {"Te–Se": 2.61, "Te–Te": 2.78, "Fr–Se": 3.68}, "neighbours": {"Fr": "3 Se (2 at 3.68 and 1 at 4.22 Å) and 8 Te at 3.84 to 4.28 Å [1 more Te at 4.67 Å]", "Te1": "1 Se at 2.61 Å, 1 Te at 2.78 Å (Se–Te–Te 101°) and 3 Fr (1 at 3.97, 1 at 4.25 and 1 at 4.28 Å)", "Te2": "1 Se at 2.86 Å, 2 Te at 2.92 and 2.93 Å and 3 Fr (1 at 3.84, 1 at 4.18 and 1 at 4.19 Å)", "Te3": "2 Te at 2.78 and 2.92 Å, 1 Se at 3.12 Å and 2 Fr at 3.99 and 4.09 Å", "Se": "3 Te (1 at 2.61, 1 at 2.86 and 1 at 3.12 Å) and 3 Fr (2 at 3.68 and 1 at 4.22 Å)"}, "lowest_mixture_of_other_formulas": [{"formula": "FrTe4", "space_group": "P2_1/c", "share_of_atoms": 0.5, "formation_energy_eV_per_atom": -0.458, "structure_is_by_analogy": true}, {"formula": "Fr2TeSe4", "space_group": "C2/m", "share_of_atoms": 0.35, "formation_energy_eV_per_atom": -0.738, "structure_is_by_analogy": true}, {"formula": "Te", "share_of_atoms": 0.15}], "energy_above_that_mixture_meV_per_atom": 37}, "notes_on_the_results": {"notes": ["DFT reaches this structure both by itself and after a learned potential has taken the relaxation's first steps. No distortion of lower symmetry was looked for, except any that an order of spins or orbitals brings, so the crystal may be unstable against one.", "The formation energy is relative to bcc Fr (a calculated form, as the solid has never been made), trigonal Te and trigonal Se.", "No moments survive from a start with parallel spins.", "The band gap is direct, at the zone-boundary point k = (0.5, 0, 0.5). Here k is in the reciprocal axes of the conventional cell."]}, "run_times": {"relaxation_and_ground_state": ["The learned potential PET-MAD, first guess at the structure, which DFT may not use (10 atoms): 11 s on 4 vCPUs (Intel Xeon).", "r²SCAN+rVV10 single point, 2 runs (10 atoms, 24 k-points, spin-polarised): 33 to 38 s each on 16 vCPUs (Intel Xeon).", "r²SCAN+rVV10 single point (10 atoms, 36 k-points): 62 s on 4 vCPUs (Intel Xeon).", "r²SCAN+rVV10 relaxation, 4 runs (10 atoms): from 21 s (24 k-points, 2 steps) to 7.3 min (60 k-points, 24 steps) on 16 vCPUs (Intel Xeon), summing to 11 min.", "r²SCAN+rVV10 single point with band energies, 2 runs (10 atoms, 60 k-points): 22 s (bands at 7 k-points) and 48 s (bands at 179 k-points) on 16 vCPUs (Intel Xeon).", "r²SCAN+rVV10+SOC single point with band energies (10 atoms, 36 k-points, bands at 12 k-points): 2.7 min on 16 vCPUs (Intel Xeon).", "Together these used 4.4 vCPU-hours."]}}